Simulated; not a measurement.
{"subject": "Segregation of La to the Σ5 (310)[001] symmetric tilt boundary of Cu (fcc)", "series": ["Guests at the Σ5 (310)[001] symmetric tilt boundary of Cu (fcc), in which the guest changes", "La at the grain boundaries of Cu (fcc), in which the boundary changes", "La at the Σ5 (310)[001] symmetric tilt boundary of fcc metals, in which the host changes"], "method": "Plane-wave PAW r²SCAN, at a cutoff of 450 eV, with no spin–orbit coupling, zero-point energy or entropy. The periodic cell has 160 sites and one guest for every 0.81 nm² of the boundary, 9.1 Å from its images. Its size is fixed, and its second boundary, whose atoms are held, is 11.6 Å away. The learned potential PET-MAD proposed forms at the boundary from 22 starts. r²SCAN relaxed 7 of those forms, mostly the likeliest to be lowest. The perfect crystal, in a cell of 108 sites, was searched likewise. The starts had the guest both on sites and in holes, and an atom that it replaces goes to the perfect crystal. A guest beside a vacancy wasn't tried, and a large one may lie lower there. Relaxations ran to 0.015 eV/Å, looser than the program's default, on 4 k-points with a Gaussian smearing of 0.25 eV. Each energy is a single point on 32 k-points, at a smearing of 0.15 eV, with a search for lower electronic states, extrapolated to no smearing. In those the program solves a few k-points and interpolates to the rest, which isn't its default, and the search's trials take a coarser mesh. The other cells' meshes are about as dense. The other methods are such single points on r²SCAN's lowest structures, scaled to their own volume of Cu: PBEsol (360 eV, lengths × 0.9964) and RPBE (360 eV, lengths × 1.0269). Neighbours are an element's atoms up to 1.25 times as far as its nearest. A segregation energy is a form's energy less that of the guest's lowest form in the perfect crystal, so a negative one means that the boundary binds it. Whether the guest would dissolve or precipitate isn't tested.", "known_errors": "In our tests on 14 cases in metals, twice the area moved the lowest segregation energy by 0.04 eV on average (6% of the mean size, and at most 0.20 eV), and the change in the work of separation by 0.05 eV on average (5% of the mean size, and at most 0.39 eV). Harder searches on other potentials found a form over 0.05 eV lower, in the bulk or at the boundary, in none of 40 random cases, and on the faces in 1 of 40.", "lab_check": "This sort missed its lab check, of segregation energies in metals. Differences between guests' enthalpies in one metal were off by 0.43 eV, or 139% of their measured size. The median of three of our higher-energy boundaries stood for a polycrystal. Ours is the lowest site's energy at 0 K, while a measurement is made hot, and averages over many sites.", "clean_boundary": {"method": "r²SCAN", "crystal": "fcc", "sigma": 5, "disorientation_deg": 36.87, "energy_J_m2": 0.972, "excess_volume_A": 0.33, "work_of_separation_J_m2": 2.82, "roomiest_hole_radius_A": 2.03, "roomiest_hole_radius_in_the_bulk_A": 1.79, "repeat_in_coincidence_cells": 1, "found_by": "A search of 1,189 trials on interatomic potentials, ranked by the learned PET-MAD, varied the grains' slide, the boundary's number of atoms and its repeat, at the crystal's composition. r²SCAN relaxed the lowest candidates, and this is the lowest of those that ended soundly, or the simplest that ties with it."}, "in_the_perfect_crystal": [{"form": "in place of Cu", "r²SCAN": {"site_without_the_guest": {"neighbours": "12 Cu at a mean 2.53 Å", "Voronoi_volume_A3": 11.4}, "guest_to_neighbours_A": {"Cu": [2.72, 2.72, 2.72, 2.72, 2.72, 2.72, 2.72, 2.72, 2.72, 2.72, 2.72, 2.72]}, "guest_Voronoi_volume_A3": 14.3, "largest_move_of_the_host_A": 0.2, "guest_Bader_charge_e": 1.11}}], "at_the_boundary": [{"form": "in place of Cu, on the plane (the roomiest site)", "such_places_per_nm2": 4.95, "r²SCAN": {"site_without_the_guest": {"neighbours": "14 Cu at a mean 2.75 Å", "Voronoi_volume_A3": 14.1}, "guest_to_neighbours_A": {"Cu": [2.8, 2.8, 2.8, 2.8, 2.84, 2.84, 2.95, 2.95, 2.95, 2.95, 2.96, 2.96, 3.03, 3.04, 3.5]}, "guest_Voronoi_volume_A3": 16.7, "largest_move_of_the_host_A": 0.24, "guest_Bader_charge_e": 1.36, "segregation_energy_eV": -2.64}}, {"form": "in place of Cu, 1.5 Å from the plane", "such_places_per_nm2": 9.89, "r²SCAN": {"site_without_the_guest": {"neighbours": "12 Cu at a mean 2.56 Å", "Voronoi_volume_A3": 11.8}, "guest_off_that_site_A": 1.01, "guest_to_neighbours_A": {"Cu": [2.64, 2.75, 2.81, 2.81, 2.86, 2.93, 2.95, 3.0, 3.01, 3.11, 3.17, 3.2, 3.21]}, "guest_Voronoi_volume_A3": 18.0, "largest_move_of_the_host_A": 2.01, "guest_Bader_charge_e": 1.39, "segregation_energy_eV": -2.01}}, {"form": "near a site of Cu, whose atom it has pushed into a hole, 1.6 Å from the plane", "such_places_per_nm2": 9.89, "r²SCAN": {"site_without_the_guest": {"neighbours": "12 Cu at a mean 2.56 Å", "Voronoi_volume_A3": 11.8}, "guest_off_that_site_A": 0.8, "guest_to_neighbours_A": {"Cu": [2.72, 2.73, 2.79, 2.88, 2.89, 2.9, 2.91, 2.93, 2.93, 2.96, 3.03, 3.04, 3.21, 3.29, 3.32]}, "guest_Voronoi_volume_A3": 17.0, "largest_move_of_the_host_but_for_the_pushed_atom_A": 1.95, "guest_Bader_charge_e": 1.35, "segregation_energy_eV": -1.92}}, {"form": "in place of Cu, 1.6 Å from the plane", "such_places_per_nm2": 9.89, "r²SCAN": {"site_without_the_guest": {"neighbours": "11 Cu at a mean 2.54 Å", "Voronoi_volume_A3": 12.2}, "guest_off_that_site_A": 0.49, "guest_to_neighbours_A": {"Cu": [2.75, 2.75, 2.83, 2.83, 2.86, 2.86, 2.9, 2.9, 2.93, 2.93, 3.0, 3.0, 3.03, 3.17, 3.32]}, "guest_Voronoi_volume_A3": 16.6, "largest_move_of_the_host_A": 0.68, "guest_Bader_charge_e": 1.35, "segregation_energy_eV": -1.76}}, {"form": "in place of Cu, on the plane (the tightest site)", "such_places_per_nm2": 4.95, "r²SCAN": {"site_without_the_guest": {"neighbours": "10 Cu at a mean 2.47 Å", "Voronoi_volume_A3": 11.4}, "guest_off_that_site_A": 1.49, "guest_to_neighbours_A": {"Cu": [2.68, 2.68, 2.7, 2.7, 2.8, 2.82, 2.99, 2.99, 3.11, 3.29, 3.29, 3.32, 3.32]}, "guest_Voronoi_volume_A3": 17.9, "largest_move_of_the_host_A": 1.91, "guest_Bader_charge_e": 1.36, "segregation_energy_eV": -1.56}}, {"form": "in place of Cu, 1.1 Å from the plane", "such_places_per_nm2": 9.89, "r²SCAN": {"site_without_the_guest": {"neighbours": "10 Cu at a mean 2.49 Å", "Voronoi_volume_A3": 11.9}, "guest_off_that_site_A": 0.38, "guest_to_neighbours_A": {"Cu": [2.47, 2.83, 2.83, 2.83, 2.83, 2.85, 2.9, 2.96, 2.97, 2.97]}, "guest_Voronoi_volume_A3": 17.2, "largest_move_of_the_host_A": 0.69, "guest_Bader_charge_e": 1.31, "segregation_energy_eV": -1.5}}], "lowest_form": {"segregation_energy_eV": {"r²SCAN": -2.64, "PBEsol": -2.62, "RPBE": -2.33}, "agreement": "The methods agree on the sign. In r²SCAN, PBEsol and RPBE the boundary binds the guest. They span 0.31 eV, or 12% of the largest."}, "cohesion": {"method": "The cell is parted at the weakest cut that was found for the clean boundary (others may be as weak) by 13 Å of vacuum, with a dipole correction, and relaxed. The change in the work of separation is the guest's energy on the faces less that in its lowest form at the boundary (Rice and Wang's measure), so a positive one strengthens it and a negative one embrittles it. This is ideal brittle parting, with no plasticity, and it matters only as far as the guest gathers there. r²SCAN relaxed 3 of the potential's forms on the faces.", "lab_check": "This sort passed its lab check, of the sign of a guest's effect on cohesion in metals. Most of those measurements are loose, and the size of the change is unchecked.", "with_the_guest_in_its_lowest_form_on_or_just_under_either_face": {"form": "in place of Cu, 0.7 Å beyond the outermost plane of a face", "r²SCAN": {"site_without_the_guest": {"neighbours": "6 Cu at a mean 2.46 Å"}, "guest_off_that_site_A": 0.76, "guest_to_neighbours_A": {"Cu": [2.83, 2.91, 2.92, 2.93, 2.93, 3.08]}, "largest_move_of_the_host_A": 0.12, "guest_Bader_charge_e": 1.45, "change_in_work_function_eV": -1.27, "segregation_energy_eV": -3.67}, "change_in_work_of_separation_eV_per_guest": {"r²SCAN": -1.03, "PBEsol": -0.85, "RPBE": -0.42}, "at_this_coverage": {"r²SCAN": {"J_m2": -0.2, "percent_of_the_clean_work": -7.2}}, "agreement": "The methods agree on the sign. In r²SCAN, PBEsol and RPBE it lowers the work of separation of the boundary. They span 0.61 eV, or 59% of the largest."}, "with_the_guest_left_where_that_cut_finds_it": {"form": "in place of Cu, 0.4 Å beyond the outermost plane of a face", "r²SCAN": {"site_without_the_guest": {"neighbours": "8 Cu at a mean 2.49 Å"}, "guest_off_that_site_A": 1.03, "guest_to_neighbours_A": {"Cu": [2.8, 2.8, 2.95, 2.95, 3.16, 3.18, 3.18, 3.26, 3.49]}, "largest_move_of_the_host_A": 0.2, "guest_Bader_charge_e": 1.49, "change_in_work_function_eV": -0.94, "segregation_energy_eV": -3.54}, "change_in_work_of_separation_eV_per_guest": {"r²SCAN": -0.91, "PBEsol": -0.73, "RPBE": -0.39}, "at_this_coverage": {"r²SCAN": {"J_m2": -0.18, "percent_of_the_clean_work": -6.4}}, "agreement": "The methods agree on the sign. In r²SCAN, PBEsol and RPBE it lowers the work of this parting, which isn't the easiest. They span 0.52 eV, or 57% of the largest."}}, "structure": {"about": "The lowest form at the boundary, relaxed in r²SCAN, in Å, from the guest outwards. The boundary is normal to z.", "cell": [[7.151, 5.654, 0.0], [-7.151, 5.654, 0.0], [0.0, 0.0, 23.268]], "atoms": "La 0.00 0.00 0.00; Cu 1.99 1.55 1.21; Cu -2.00 1.55 1.20; Cu 2.00 1.54 -1.20; Cu -2.00 1.54 -1.21; Cu -1.87 -2.13 0.00; Cu 1.88 -2.13 0.00; Cu 1.83 -0.77 2.18; Cu -1.83 -0.77 2.18; Cu 1.83 -0.77 -2.19; Cu -1.83 -0.77 -2.19; Cu 0.00 0.95 -2.80; Cu 0.00 0.95 2.80; Cu 0.00 -2.58 1.59; Cu 0.00 -2.58 -1.60; Cu 0.00 3.14 -1.54; Cu 0.00 3.14 1.54; Cu 3.52 -0.16 0.01; Cu -3.53 -0.17 0.00; Cu 0.00 -1.35 3.83; Cu 0.00 -1.35 -3.83; Cu 1.84 3.70 0.00; Cu -1.84 3.70 0.00; Cu 3.54 -2.42 1.67; Cu -3.54 -2.42 1.67; Cu -3.54 -2.42 -1.67; Cu 3.54 -2.42 -1.68; Cu 1.79 2.62 -3.36; Cu 1.79 2.62 3.36; Cu -1.79 2.62 3.36; Cu -1.80 2.62 -3.36; Cu 3.62 0.86 2.80; Cu -3.62 0.86 2.81; Cu 3.62 0.86 -2.81; Cu -3.62 0.86 -2.81; Cu 1.79 0.33 4.44; Cu -1.79 0.33 4.44; Cu -1.79 0.34 -4.45; Cu 1.79 0.34 -4.45; Cu 1.77 -3.05 3.32; Cu -1.77 -3.06 3.32; Cu 1.77 -3.05 -3.33; Cu -1.77 -3.05 -3.33; Cu 0.00 2.04 5.05; Cu 0.00 2.04 -5.05; Cu 0.00 5.48 0.00; Cu 3.59 -1.37 3.91; Cu -3.59 -1.37 3.91; Cu 3.59 -1.37 -3.92; Cu -3.60 -1.37 -3.92; Cu 0.00 -4.82 2.74; Cu 0.00 -4.82 -2.74; Cu -5.34 1.37 1.16; Cu 5.34 1.38 -1.16; Cu -5.34 1.37 -1.17; Cu 5.34 1.38 1.16; Cu 0.00 4.26 3.87; Cu 0.00 4.26 -3.87; Cu 5.38 -0.82 2.15; Cu -5.38 -0.82 2.15; Cu 5.38 -0.82 -2.15; Cu -5.39 -0.82 -2.15; Cu 0.00 -0.24 6.12; Cu 0.00 -0.24 -6.12; Cu 1.77 -1.92 5.57; Cu -1.78 -1.92 5.57; Cu 1.77 -1.92 -5.57; Cu -1.78 -1.92 -5.57; Cu 0.00 -3.62 5.00; Cu 0.00 -3.62 -5.00; Cu 3.59 2.03 5.02; Cu 3.59 2.03 -5.03; Cu -3.59 2.03 5.02; Cu -3.59 2.03 -5.02; Cu 1.78 3.72 5.60; Cu 1.78 3.72 -5.60; Cu -1.78 3.72 5.60; Cu -1.78 3.72 -5.60; Cu 5.39 0.32 4.44; Cu -5.39 0.32 4.44; Cu 5.39 0.32 -4.45; Cu -5.39 0.32 -4.45; Cu 1.79 1.46 6.69; Cu -1.80 1.46 6.69; Cu 1.79 1.47 -6.70; Cu -1.80 1.46 -6.70; Cu 3.58 -0.23 6.13; Cu -3.58 -0.23 6.13; Cu 3.58 -0.23 -6.13; Cu -3.58 -0.23 -6.13; Cu 0.00 -2.49 7.27; Cu 0.00 -2.49 -7.27; Cu 0.00 3.17 7.30; Cu 0.00 3.17 -7.30; Cu 1.78 -0.79 7.82; Cu -1.79 -0.80 7.82; Cu 1.78 -0.80 -7.83; Cu -1.79 -0.80 -7.83; Cu 1.78 -4.19 6.69; Cu -1.78 -4.19 6.69; Cu 1.78 -4.19 -6.69; Cu -1.78 -4.19 -6.69; Cu 0.00 5.41 6.13; Cu 0.00 5.41 -6.14; Cu 0.00 0.88 8.36; Cu -0.01 0.88 -8.36; Cu 3.57 -2.49 7.27; Cu -3.57 -2.49 7.27; Cu 3.56 -2.49 -7.27; Cu -3.57 -2.49 -7.27; Cu 3.57 0.88 8.36; Cu 3.57 0.88 -8.36; Cu -3.58 0.88 8.36; Cu -3.58 0.88 -8.36; Cu 1.79 2.63 8.95; Cu -1.80 2.63 8.95; Cu 1.79 2.63 -8.95; Cu -1.80 2.63 -8.95; Cu 5.36 -0.79 7.83; Cu 5.36 -0.79 -7.83; Cu -5.36 -0.79 7.83; Cu -5.36 -0.80 -7.83; Cu 1.78 -3.03 8.95; Cu 1.78 -3.03 -8.95; Cu -1.79 -3.03 8.94; Cu -1.79 -3.03 -8.95; Cu 0.00 -4.77 8.36; Cu 0.00 -4.77 -8.36; Cu 0.00 -1.37 9.54; Cu -0.01 -1.37 -9.55; Cu 1.78 0.34 10.07; Cu -1.79 0.34 10.07; Cu 1.78 0.34 -10.07; Cu -1.79 0.34 -10.07; Cu 3.57 -1.37 9.55; Cu 3.57 -1.37 -9.55; Cu -3.58 -1.37 9.55; Cu -3.58 -1.37 -9.55; Cu 0.00 4.29 9.55; Cu 0.00 4.29 -9.55; Cu 0.00 2.06 10.49; Cu 0.00 2.06 -10.49; Cu 0.00 -3.59 10.49; Cu 0.00 -3.59 -10.49; Cu 3.57 2.06 10.49; Cu 3.57 2.06 -10.49; Cu -3.58 2.06 10.49; Cu -3.58 2.06 -10.49; Cu 5.36 0.34 10.07; Cu 5.36 0.34 -10.07; Cu -5.37 0.34 10.07; Cu -5.37 0.34 -10.07; Cu 0.00 -0.17 11.63; Cu 1.78 -2.01 11.63; Cu -1.79 -2.01 11.63; Cu 3.57 -0.17 11.63; Cu -3.58 -0.17 11.63; Cu 1.78 3.64 11.63; Cu -1.79 3.65 11.63; Cu 0.00 5.48 11.63"}, "run_times": ["relaxations with the learned potential PET-MAD, which propose the guest's sites, 3 runs (108 to 160 atoms): 242 to 522 s each on 16 vCPUs (AMD EPYC).", "r²SCAN relaxation, 19 runs (108 to 161 atoms): 95 to 1,342 s each on 8 vCPUs (AMD EPYC, AMD EPYC 9755, Intel Xeon).", "r²SCAN single point, with a search for lower electronic states, in the DFT code, 2 runs (108 atoms): 354 to 637 s each on 16 vCPUs (AMD EPYC, Intel Xeon).", "PBEsol stresses of the perfect crystal, for its lattice, in the DFT code (1 atoms): 4 s on 16 vCPUs (AMD EPYC).", "PBEsol single point, with a search for lower electronic states, in the DFT code, 2 runs (108 atoms): 319 to 762 s each on 8 vCPUs (AMD EPYC, Intel Xeon).", "RPBE stresses of the perfect crystal, for its lattice, in the DFT code (1 atoms): 5 s on 16 vCPUs (AMD EPYC).", "RPBE single point, with a search for lower electronic states, in the DFT code, 2 runs (108 atoms): 466 to 1,022 s each on 8 vCPUs (AMD EPYC, Intel Xeon).", "r²SCAN single point, with a search for lower electronic states, in the DFT code, 2 runs (160 atoms): 67 to 87 s each on one H200.", "r²SCAN single point, with a search for lower electronic states, in the DFT code, 8 runs (160 to 161 atoms): 56 to 77 s each on one H100.", "PBEsol single point, with a search for lower electronic states, in the DFT code, 4 runs (160 atoms): 26 to 54 s each on one H100.", "RPBE single point, with a search for lower electronic states, in the DFT code, 3 runs (160 atoms): 35 to 43 s each on one H100.", "RPBE single point, with a search for lower electronic states, in the DFT code (160 atoms): 26 s on one H200.", "r²SCAN relaxation (160 atoms): 147 s on 16 vCPUs (AMD EPYC).", "r²SCAN relaxation, 5 runs (160 atoms): 12 to 18 s each on one H100.", "PBEsol single point, with a search for lower electronic states, in the DFT code (160 atoms): 970 s on 16 vCPUs (AMD EPYC).", "RPBE single point, with a search for lower electronic states, in the DFT code (160 atoms): 917 s on 16 vCPUs (AMD EPYC)."]}